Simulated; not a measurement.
{"series": "Adsorption of Cl on amorphous Al₂O₃", "what_changes": "how the surface is ended", "about": "These values are gathered from the members' own records, and the series may have further members that aren't given here. A pair of members is compared in the methods that have both. The methods disagree on it if two put it in opposite orders, each by more than any stated margin, and it's otherwise too close to tell if one is within that margin. Signs are counted likewise. A percentage is null where the mean size is within the margin. Agreement between methods doesn't show that they're right.", "quantities": [{"quantity": "adsorption energy, in eV", "methods_and_checks": ["Plane-wave PAW DFT, with one adsorbate in a periodic slab's cell. A learned potential proposed the poses, r²SCAN+rVV10 relaxed the best, and the other functionals took its lowest structure, which they relaxed again on metals and left as it was elsewhere, so another form may be lower in them. Each value is for the lowest structure found in which the adsorbate stays whole, counted from the clean slab and the free adsorbate, and is negative for binding. A member that reacted in every start, or in effect in its lowest structure, is missing. Reactions weren't searched for and no barrier was calculated, so a member with no remark on a lower product may be only metastable too. Members can also differ in their cell, as each one's coverage shows, and unlike surfaces in their slab's thickness and in how fully they're ended."], "members": [{"member": "bare amorphous Al₂O₃", "note": "0.9 per nm²; Cl bonded to the surface's Al at 2.15 Å; its class is unchecked against measurements", "r²SCAN+rVV10": -1.81, "rev-vdW-DF2": -1.73, "RPBE-D3": -1.66, "HSE06-D3": -1.63, "ωB97M-V": -1.34}, {"member": "amorphous Al₂O₃ with 7.2 F per nm²", "note": "0.9 per nm²; Cl bonded to the surface's Al at 2.09 Å, with 1 Al–O and 1 Al–F bonds of the slab opened; counted from a metastable form of the clean slab; its class is unchecked against measurements", "r²SCAN+rVV10": -0.92, "rev-vdW-DF2": -0.87, "RPBE-D3": -0.92, "HSE06-D3": -0.75, "ωB97M-V": -0.57}, {"member": "amorphous Al₂O₃ with 7.2 OH per nm²", "note": "0.9 per nm²; Cl partly bonded to the surface's O at 2.41 Å, with 1 O–H bond of the slab opened, reaching below the outermost atoms; counted from a metastable form of the clean slab; its class is unchecked against measurements", "r²SCAN+rVV10": -1.15, "rev-vdW-DF2": -1.12, "RPBE-D3": -1.03, "HSE06-D3": -0.97, "ωB97M-V": -0.83}], "agreement": {"margin": 0.05, "all methods": {"on_each_member's_sign": {"agree": 3, "disagree": 0}, "on_each_pair's_order": {"agree": 3, "disagree": 0}}, "rev-vdW-DF2 against r²SCAN+rVV10": {"on_each_member's_sign": {"agree": 3, "disagree": 0}, "on_each_pair's_order": {"agree": 3, "disagree": 0}, "mean_difference": 0.0533, "mean_absolute_difference_as_percent_of_the_mean_size": 4.1, "mean_absolute_difference_in_changes_between_members_as_percent_of_their_mean_size": 5.6}, "RPBE-D3 against r²SCAN+rVV10": {"on_each_member's_sign": {"agree": 3, "disagree": 0}, "on_each_pair's_order": {"agree": 3, "disagree": 0}, "mean_difference": 0.09, "mean_absolute_difference_as_percent_of_the_mean_size": 7.0, "mean_absolute_difference_in_changes_between_members_as_percent_of_their_mean_size": 16.9}, "HSE06-D3 against r²SCAN+rVV10": {"on_each_member's_sign": {"agree": 3, "disagree": 0}, "on_each_pair's_order": {"agree": 3, "disagree": 0}, "mean_difference": 0.177, "mean_absolute_difference_as_percent_of_the_mean_size": 13.7, "mean_absolute_difference_in_changes_between_members_as_percent_of_their_mean_size": 1.1}, "ωB97M-V against r²SCAN+rVV10": {"on_each_member's_sign": {"agree": 3, "disagree": 0}, "on_each_pair's_order": {"agree": 3, "disagree": 0}, "mean_difference": 0.38, "mean_absolute_difference_as_percent_of_the_mean_size": 29.4, "mean_absolute_difference_in_changes_between_members_as_percent_of_their_mean_size": 16.9}}}]}